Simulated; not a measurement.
{"formula": "LiSr2RuN4", "space_group": "P2_1/m", "property": "Bader charges", "method": {"name": "r²SCAN, with Bader's analysis of the density", "program": "our DFT code", "known_error": "In our tests on over 100 crystals, our DFT code's and VASP's mean charges of an element differed by 0.01 e in the median, and by about 0.3 e at most, in perchlorates, where our DFT code's match a calculation with all the electrons."}, "notes": ["Sites are numbered by element in the order of the structure's list, and are given only where an element's atoms differ by 0.05 e or more.", "A Bader charge is not an oxidation state: in a salt it's usually smaller, and in an alloy it also counts how the atoms share the space.", "Our own script averages the atoms' charges, and gives any maximum of the density on a bond between two like atoms of a non-metal or metalloid to those atoms.", "The remaining notes are on the crystal's structure and ground state.", "r²SCAN can choose the wrong magnetic order, or give one to a crystal that really has none."], "caution": "The crystal's structure or ground state is in some doubt; see the notes after the results.", "values": {"mean_charges_e": {"Li": 0.88, "Sr": 1.51, "Ru": 1.54, "N": -1.36}, "charges_of_unlike_sites_e": {"N1": -1.3, "N2": -1.4, "N3": -1.37}, "mean_basin_volumes_Å3": {"Li": 3.2, "Sr": 16.9, "Ru": 12.3, "N": 16.9}}, "structure": {"cell": {"a": 6.137, "b": 5.777, "c": 6.878, "beta": 106.54}, "sites": [["Li", "2e", 0.1925, 0.25, 0.3107], ["Sr", "2e", 0.725, 0.25, 0.4316], ["Sr", "2e", 0.7637, 0.25, 0.9415], ["Ru", "2e", 0.2226, 0.25, 0.8009], ["N", "2e", 0.3813, 0.25, 0.0646], ["N", "2e", 0.3954, 0.25, 0.6247], ["N", "4f", 0.0297, 0.0055, 0.7491]], "relaxed_in": "r²SCAN", "starting_structure": "a guess, made by putting other elements into another crystal's structure, and relaxing or resizing it with learned potentials"}, "ground_state": {"method": "r²SCAN", "program": "our DFT code", "energy_above_hull_meV_per_atom": 0, "magnetic_order": "antiferromagnetic"}, "notes_on_the_results": {"notes": ["The remaining notes are on the crystal's structure and ground state.", "Calculated moments can open a gap as narrow as this crystal's in one that is really a metal, as r²SCAN's do in TaSe₂, though a real gap may also be wider.", "The ground state leaves out spin–orbit coupling, which is strong on Ru, and can change or remove the moments, and with them the order and any gap."]}, "run_times": {"this_property": ["Our DFT code, r²SCAN single point with Bader charges (32 atoms, 105 k-points, spin-polarised): 55 s on 16 vCPUs (Intel Xeon)."]}}